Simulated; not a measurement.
{"formula": "Fr2TlSbBr6", "space_group": "Fm-3m", "property": "Bader charges", "method": {"name": "r²SCAN+rVV10, with Bader's analysis of the density", "program": "our DFT code", "known_error": "In our tests on over 100 crystals, our DFT code's and VASP's mean charges of an element differed by 0.01 e in the median, and by about 0.3 e at most, in perchlorates, where our DFT code's match a calculation with all the electrons."}, "notes": ["A Bader charge is not an oxidation state: in a salt it's usually smaller, and in an alloy it also counts how the atoms share the space.", "Our own script averages the atoms' charges, and gives any maximum of the density on a bond between two like atoms of a non-metal or metalloid to those atoms.", "The values leave out spin–orbit coupling.", "The remaining notes are on the crystal's structure and ground state.", "Nearly all the compounds of Fr from which the hull is built are copies of like elements' compounds, so a missing competing phase is likelier than usual.", "Without spin–orbit coupling, the gap in r²SCAN+rVV10 of a halide of Tl or Pb is typically about 10% too narrow.", "With spin–orbit coupling a gap in r²SCAN+rVV10 is usually too narrow, so it needn't be nearer the real one than the gap without."], "structure": {"cell": {"a": 11.704}, "sites": [["Fr", "8c", 0.25, 0.25, 0.25], ["Tl", "4a", 0, 0, 0], ["Sb", "4b", 0.5, 0.5, 0.5], ["Br", "24e", 0.2621, 0, 0]], "relaxed_in": "r²SCAN+rVV10", "starting_structure": "a guess, made by putting other elements into another crystal's structure, with its cell estimated from like compounds, by learned potentials and a fit to DFT's volumes"}, "values": {"mean_charges_e": {"Fr": 0.89, "Tl": 0.67, "Sb": 1.4, "Br": -0.64}, "mean_basin_volumes_Å3": {"Fr": 48.9, "Tl": 28.1, "Sb": 19.9, "Br": 41.9}}, "ground_state": {"method": "r²SCAN+rVV10", "program": "our DFT code", "energy_above_hull_meV_per_atom": 29, "magnetic_order": "none"}, "run_times": {"this_property": ["Our DFT code, r²SCAN+rVV10 single point with Bader charges (10 atoms, 5×5×5 k-mesh): 53 s on 4 vCPUs (Intel Xeon)."]}}